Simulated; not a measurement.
{"property": "wetting of a surface by a metal: the energies of its first pseudomorphic layers", "metal": "Pd", "substrate": "Zr(0001)", "series": ["Whole layers on Zr(0001), by the metal", "Whole layers of Pd, by the substrate"], "slab": "The slab was cut from the bulk crystal, and its lowest 2 atoms are held. Its cell has 8 atoms.", "method": "Plane-wave PAW DFT, with a dipole correction, a 15×15 k-mesh and 0.15 eV of Gaussian smearing, from which the energies are extrapolated to none. r²SCAN+rVV10 (cutoff 450 eV) chose the structures. PBEsol (420 eV), rev-vdW-DF2 (420 eV) and RPBE (420 eV) relaxed those again wherever they give a value, with no wider search. Each of these has its own lattice constant, with r²SCAN+rVV10's c/a. In the DFT code each final energy had a search for lower electronic states with collinear spins, which doesn't try every magnetic order. There is no spin–orbit, zero-point or thermal term, and no vibrations were calculated. The free atom is in each method's lowest state, which needn't be the real atom's.", "search": "Each layer has one atom in the face's smallest cell. It was relaxed from each deep hollow of the best stack so far. Each method then relaxed the best again from a shifted start with no symmetry, while the other places may be saddles. The buried layer began as the first, with its atom and the substrate's top one swapped. The face's smallest cell allows nothing with a longer period, such as a slightly denser or looser layer, a dislocation, a ripple, or an alloy or antiferromagnetic order within a layer, any of which could lie lower. The clean face is unreconstructed too, which favours wetting where the real one reconstructs.", "definitions": "A layer's energy is the best stack's with it less the best without it, for each atom, over the unstrained bulk metal. If the first is negative, a whole layer is lower than large islands on this bare surface, so the metal wets it in equilibrium. If it's positive, this pseudomorphic layer alone doesn't wet.", "known_errors": "This method missed our own mark against measurements. In r²SCAN+rVV10 the first layer's sign gave the observed growth in 29 of 35 pairs, and wrongly said 'wets' in 1 and 'does not wet' in 5, while guessing that metals alone are wetted gets 29. Most of the latter misses are cobalt's. Real growth needn't be in equilibrium, and no nitride or carbide was among those pairs. On twelve of their own faces, metals' layers, which should be zero, were within 0.04 eV of it (about 1% of their cohesive energies). The smallest cell can hold a layer that isn't stable. Growing a stack layer by layer can miss a lower one. ", "doubts": ["Bulk Pd is magnetic in r²SCAN+rVV10 and RPBE, which the real metal isn't.", "Some of these results are doubtful; see the notes after them."], "layers'_energies_over_the_bulk_metal_eV": {"layer 1": {"r²SCAN+rVV10": -0.97, "PBEsol": -0.97, "rev-vdW-DF2": -1.04, "RPBE": -1.16}, "layer 2": {"r²SCAN+rVV10": 0.72, "PBEsol": 0.73, "rev-vdW-DF2": 0.65, "RPBE": 0.59}, "layer 3": {"r²SCAN+rVV10": 0.37, "PBEsol": 0.39, "rev-vdW-DF2": 0.34, "RPBE": 0.29}}, "agreement_on_the_sign": {"layer 1": "all 4 methods agree", "layer 2": "all 4 methods agree", "layer 3": "all 4 methods agree"}, "first_layer's_change_of_the_surface_energy_J_per_m2": {"r²SCAN+rVV10": -1.72, "PBEsol": -1.76, "rev-vdW-DF2": -1.87, "RPBE": -2.02}, "first_layer's_binding_against_free_atoms_eV": {"r²SCAN+rVV10": 5.41, "PBEsol": 5.41, "rev-vdW-DF2": 5.06, "RPBE": 4.25}, "first_layer_buried_under_the_substrate's_top_layer_over_lying_on_it_eV": {"r²SCAN+rVV10": 0.36, "PBEsol": 0.36, "rev-vdW-DF2": 0.39, "RPBE": 0.51}, "free_atom's_unpaired_electrons": {"r²SCAN+rVV10": 0.0, "PBEsol": 0.0, "rev-vdW-DF2": 0.0, "RPBE": 0.0}, "bulk_metal_cohesive_energy_eV": {"r²SCAN+rVV10": 4.44, "PBEsol": 4.44, "rev-vdW-DF2": 4.02, "RPBE": 3.09}, "in_r²SCAN+rVV10": {"surface_cell_ang": [[3.234, 0.0], [1.617, 2.8]], "bulk_metal": "fcc, with a = 3.890 Å", "principal_strains_of_the_layers_percent": {"against its own fcc (111)": [17.5, 17.5]}, "clean_slab": {"work_function_eV": 4.08}, "with 1 layer": {"neighbours_beneath_from_the_first_layer_up": ["3 Zr at 2.70 Å"], "top_layer's_other_places_over_this_one_eV": {"1 Zr at 2.73 Å and 2 Zr at 2.74 Å, and straight above Zr at a depth of 4.53 Å": 0.14}, "Hirshfeld_moments_from_the_first_layer_up_muB": [0.0], "top_layer's_d_band_centre_within_-10_to_8_eV_of_the_Fermi_level_eV": -2.51, "work_function_eV": 4.18, "atoms_ang": ["Zr 0.000 0.000 2.000", "Zr 3.234 1.867 4.569", "Zr -0.003 -0.006 7.166", "Zr 3.227 1.857 9.743", "Zr -0.008 -0.014 12.299", "Zr 3.225 1.849 14.866", "Zr -0.009 -0.022 17.468", "Zr 3.225 1.845 19.983", "Pd 6.458 3.712 21.939"]}, "with 2 layers": {"neighbours_beneath_from_the_first_layer_up": ["3 Zr at 2.66 Å", "3 Pd at 2.69 Å, and straight above Zr at a depth of 3.83 Å"], "top_layer's_other_places_over_this_one_eV": {"3 Pd at 2.73 Å, and straight above Zr at a depth of 6.43 Å": 0.14}, "Hirshfeld_moments_from_the_first_layer_up_muB": [0.0, 0.0], "top_layer's_d_band_centre_within_-10_to_8_eV_of_the_Fermi_level_eV": -1.22, "work_function_eV": 4.9, "atoms_ang": ["Zr 0.000 0.000 2.000", "Zr 3.234 1.867 4.569", "Zr -0.001 -0.004 7.168", "Zr 3.232 1.860 9.742", "Zr -0.002 -0.008 12.303", "Zr 3.232 1.858 14.867", "Zr -0.002 -0.010 17.457", "Zr 3.232 1.858 19.992", "Pd 6.466 3.726 21.887", "Pd 8.083 4.660 23.826"]}, "with 3 layers": {"neighbours_beneath_from_the_first_layer_up": ["3 Zr at 2.70 Å", "3 Pd at 2.71 Å, and straight above Zr at a depth of 3.92 Å", "3 Pd at 2.62 Å, and straight above Pd at a depth of 3.80 Å"], "top_layer's_other_places_over_this_one_eV": {"3 Pd at 2.64 Å, and straight above Zr at a depth of 8.31 Å": 0.05}, "Hirshfeld_moments_from_the_first_layer_up_muB": [0.03, 0.32, 0.41], "top_layer's_d_band_centre_within_-10_to_8_eV_of_the_Fermi_level_eV": -1.58, "work_function_eV": 4.85, "atoms_ang": ["Zr 0.000 0.000 2.000", "Zr 3.234 1.867 4.569", "Zr -0.001 0.000 7.165", "Zr 3.232 1.866 9.740", "Zr -0.003 -0.001 12.300", "Zr 3.229 1.865 14.861", "Zr -0.006 -0.004 17.470", "Zr 3.226 1.862 19.995", "Pd 6.459 3.728 21.950", "Pd 8.075 4.661 23.912", "Pd 11.309 6.528 25.754"]}, "with the buried layer": {"top_atoms_ang": ["Zr 3.234 1.867 14.907", "Zr 0.000 0.000 17.422", "Pd 3.234 1.867 19.607", "Zr 4.851 2.800 21.628"]}}, "notes_on_the_results": {"doubts": ["The clean slab is magnetic in r²SCAN+rVV10 and RPBE, which may be an artefact, and the energies there include whatever of that magnetism the metal quenches."]}, "run_times": ["r²SCAN+rVV10 relaxation of a bulk metal in the DFT code, 2 runs (1 to 2 atoms): 9 to 15 s each on 8 vCPUs (AMD EPYC).", "r²SCAN+rVV10 relaxation of a clean slab (8 atoms): 281 s on 16 vCPUs (AMD EPYC).", "r²SCAN+rVV10 relaxation of whole layers, with the search for lower states, in the DFT code, 8 runs (9 to 11 atoms): 652 to 1,287 s each on 8 vCPUs (AMD EPYC).", "r²SCAN+rVV10 relaxation of whole layers from a shifted start, with no symmetry, in the DFT code, 4 runs (9 to 11 atoms): 188 to 450 s each on 8 vCPUs (AMD EPYC, Intel Xeon).", "PBEsol relaxation of a bulk metal in the DFT code, 2 runs (1 to 2 atoms): 7 to 10 s each on 8 vCPUs (AMD EPYC).", "PBEsol relaxation of a clean slab (8 atoms): 15 s on 16 vCPUs (AMD EPYC).", "PBEsol relaxation of whole layers, with the search for lower states, in the DFT code, 4 runs (9 to 11 atoms): 237 to 313 s each on 8 vCPUs (AMD EPYC).", "PBEsol relaxation of whole layers from a shifted start, with no symmetry, in the DFT code, 4 runs (9 to 11 atoms): 57 to 394 s each on 8 vCPUs (AMD EPYC).", "rev-vdW-DF2 relaxation of a bulk metal in the DFT code, 2 runs (1 to 2 atoms): 9 to 14 s each on 8 vCPUs (AMD EPYC).", "rev-vdW-DF2 relaxation of a clean slab (8 atoms): 19 s on 16 vCPUs (AMD EPYC).", "rev-vdW-DF2 relaxation of whole layers, with the search for lower states, in the DFT code, 4 runs (9 to 11 atoms): 245 to 387 s each on 8 vCPUs (AMD EPYC).", "rev-vdW-DF2 relaxation of whole layers from a shifted start, with no symmetry, in the DFT code, 4 runs (9 to 11 atoms): 98 to 248 s each on 8 vCPUs (AMD EPYC).", "RPBE relaxation of a bulk metal in the DFT code, 2 runs (1 to 2 atoms): 9 to 12 s each on 8 vCPUs (AMD EPYC).", "RPBE relaxation of a clean slab (8 atoms): 21 s on 16 vCPUs (AMD EPYC).", "RPBE relaxation of whole layers, with the search for lower states, in the DFT code, 4 runs (9 to 11 atoms): 301 to 637 s each on 8 vCPUs (AMD EPYC).", "RPBE relaxation of whole layers from a shifted start, with no symmetry, in the DFT code, 4 runs (9 to 11 atoms): 219 to 321 s each on 8 vCPUs (AMD EPYC).", "r²SCAN+rVV10 single point of a clean slab, with the search for lower states, in the DFT code (8 atoms): 159 s on 16 vCPUs (AMD EPYC).", "r²SCAN+rVV10 states of a free atom in the DFT code (1 atoms): 108 s on 8 vCPUs (AMD EPYC).", "PBEsol single point of a clean slab, with the search for lower states, in the DFT code (8 atoms): 40 s on 16 vCPUs (AMD EPYC).", "PBEsol states of a free atom in the DFT code (1 atoms): 14 s on 8 vCPUs (AMD EPYC).", "rev-vdW-DF2 single point of a clean slab, with the search for lower states, in the DFT code (8 atoms): 49 s on 16 vCPUs (AMD EPYC).", "rev-vdW-DF2 states of a free atom in the DFT code (1 atoms): 28 s on 8 vCPUs (AMD EPYC).", "RPBE single point of a clean slab, with the search for lower states, in the DFT code (8 atoms): 95 s on 16 vCPUs (AMD EPYC).", "RPBE states of a free atom in the DFT code (1 atoms): 18 s on 8 vCPUs (AMD EPYC)."]}